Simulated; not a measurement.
{"reaction": "Mo((CH3)3CN)2Cl2 + SiCl3 → Mo((CH3)3CN)2Cl + SiCl4", "what": "Abstraction in the gas: SiCl3 takes Cl from Mo.", "abbreviations": {"(CH3)3CN": "tert-butylimido, bound by N"}, "about": "One reaction of two uncharged molecules in the gas. The first is a precursor for atomic layer or chemical vapour deposition, a fragment of one or the product of its earlier exchanges, and the other a co-reactant, etchant, by-product or radical that it may meet. Such reactions run where doses overlap, and are only analogues of those on a surface. The reaction was listed by rule, so the same pair may react faster in another way, and its molecules may never have been made. Each is taken as a monomer, though some, such as BH3 and many of Al's, dimerise. Formulas show which atoms are joined, and no multiple bonds.", "method": {"program": "PySCF 2.15.1, in Gaussian basis sets with density fitting. Elements beyond Kr have scalar-relativistic core potentials, and lighter ones no relativity.", "search": "The learned potential OrbMol-v2 searched each molecule's shapes, conformers and spins. It sought the path from random guesses with the bonds half made, and by drawing the free molecules together, and followed each saddle down on both sides. Isomers of one complex are taken to interconvert freely.", "structures": "The lowest few forms of each molecule and the lowest path's saddles were relaxed in ωB97X-D3(BJ), in def2-TZVP with def2-SVP on C and H. So were that path's intermediates, and the reactants' complex and the deepest one where the potential binds them by over 34 kJ/mol, in one whole spin. That functional also gave the harmonic vibrations (by finite differences), the dipoles, the Mayer bond orders and the Hirshfeld charges, whose free atoms are spherical, spin-restricted Hartree–Fock ones.", "energies": "Single points on those structures in def2-TZVPD, with no counterpoise correction. ωB97M-V is the main method, and each molecule has the spin that is lowest in it. Open shells are unrestricted, and so is a singlet saddle, pair's complex or molecule with a partly filled d shell, where ωB97X-D3(BJ) finds that lower. Those states were tested for stability only in that functional, from which the others start. The d⁰ molecules of Cr, Ru and Os were tested too, unless a doubt says otherwise, but are taken as open shells only where all four functionals prefer that by 8 kJ/mol or more, since exact exchange favours it. Other singlet molecules are restricted and untested. r²SCAN has no exact exchange, and usually puts barriers too low. Spin–orbit coupling is left out, but for the levels of free O, OH and halogen atoms, which are from separate first-order PBE0 runs in our DFT code.", "thermal_terms": "Ideal gases at 1 bar, of rigid rotors with unscaled harmonic vibrations, each in one conformer. The entropy of modes under about 100 cm⁻¹ is damped by Grimme's formula. All the methods share these terms.", "rates": "Transition-state theory from the free reactants over each saddle, with Eckart's tunnelling. That is in series with their meeting, as hard spheres 5 Å across, and with the products' parting, by detailed balance with such a meeting (or for a single product, with its falling apart at kT/h). They're forward rates, in the limit of high pressure, with any complex in a steady state. An error of 10 kJ/mol changes one eightfold at 300 °C. The shared entropies' error can be tenfold too, and isn't in the spread."}, "known_errors": ["Against measurements on small molecules, ωB97M-V missed three of our five marks. Its reaction enthalpies are off by 7 kJ/mol on average (8%) in 27 cases with no transition metal, which passed, and by 20 (24%) in 14 with one, which missed. Its 16 rates of abstraction are off threefold on average, which passed. Its 12 other rates are off twentyfold, and their changes between like cases by 106%, which missed. The worst are its only two of transition metals: Ti(NMe2)4 with NH3 is ten million times too slow, for no known reason, and Fe(CO)4 with H2, which changes spin, 20,000 times too fast. Its 20 activation energies are off by 7 kJ/mol (42%), which missed. In that order CCSD(T), which lacks that Ti case, is off by 6%, 16%, elevenfold, eightfold and 21%. Four more cases have no calculated rate. Nearly all the rates are of silanes and germanes, and none is of Mo, W, Ru, Rh or Ir, nor of an exchange between centres, a silylation, an addition to an oxo or a transfer of O.", "In 47 random cases with a rate, most of them small, a separate search from other random starts gave one over ten times higher in 1 (2%), by 300,000 times, and over ten times lower in 2.", "DFT refines only the potential's lowest saddle for a stage, unless that fails. "], "molecules": {"Mo((CH3)3CN)2Cl2": {"spin": "singlet", "reacting_bonds": ["Mo–Cl 2.29 Å, order 0.93"], "charges_e": ["Mo +0.70"], "dipole_D": 4.98, "symmetry_number": 2}, "SiCl3": {"spin": "doublet", "dipole_D": 0.59, "symmetry_number": 3}, "Mo((CH3)3CN)2Cl": {"spin": "doublet", "charges_e": ["Mo +0.64"], "dipole_D": 3.97, "symmetry_number": 1}, "SiCl4": {"spin": "singlet", "reacting_bonds": ["Si–Cl 2.02 Å, order 1.25"], "charges_e": ["Si +0.34"], "dipole_D": 0.01, "symmetry_number": 12}}, "reaction_enthalpy_at_298_K_kJ_mol": {"ωB97M-V": -63.6, "PW6B95-D3(BJ)": -40.0, "PBE0-D3(BJ)": -35.2, "r²SCAN-D4": -21.1, "range": "42.5 kJ/mol, 106% of their mean size", "signs": "agree"}, "of_which_zero_point_kJ_mol": 0.6, "reaction_entropy_at_298_K_J_mol_K": -5.3, "ωB97M-V_reaction_free_energy_at_1_bar_kJ_mol": {"100 °C": -61.7, "200 °C": -61.4, "300 °C": -61.2, "400 °C": -60.9}, "paths": [{"whole_spin": "doublet", "tries": 224, "path": "The lowest found. A lower one may exist.", "stages": [{"saddle_between": "the reactants' complex and the products' complex, by descents in DFT", "imaginary_mode_cm-1": "35i", "enthalpy_over_the_free_reactants_at_298_K_kJ_mol": {"ωB97M-V": -0.6, "PW6B95-D3(BJ)": -7.2, "PBE0-D3(BJ)": -7.1, "r²SCAN-D4": 1.8, "range": "9.0 kJ/mol, of values near zero", "signs": "too near zero to tell"}, "of_which_zero_point_kJ_mol": 2.1, "entropy_at_298_K_J_mol_K": -189.8, "parting": ["Mo–Cl 2.43 Å, order 0.60"], "forming": ["Si–Cl 2.36 Å, order 0.60"], "other_bonds_between_the_two": ["Mo–Si 2.78 Å, order 0.43"], "charge_on_the_first_reactants_atoms_e": 0.05, "spin_on_them": 0.54, "structure_Å": "Mo 0.00 0.00 0.00; C -1.41 3.81 -0.54; H -1.32 4.89 -0.34; H -2.43 3.49 -0.27; H -1.27 3.64 -1.62; C -0.37 3.03 0.27; C -0.60 3.21 1.77; H -1.60 2.86 2.06; H 0.14 2.63 2.35; H -0.50 4.27 2.05; C 1.05 3.44 -0.13; H 1.22 3.26 -1.20; H 1.21 4.51 0.08; H 1.79 2.86 0.43; N -0.55 1.62 -0.04; C 2.64 0.83 2.68; H 3.55 0.80 3.30; H 1.78 0.54 3.31; H 2.48 1.86 2.35; C 2.77 -0.12 1.49; C 3.89 0.33 0.54; H 3.71 1.36 0.19; H 3.95 -0.33 -0.33; H 4.86 0.31 1.07; C 3.01 -1.56 1.97; H 3.95 -1.63 2.54; H 3.08 -2.24 1.10; H 2.18 -1.89 2.61; N 1.54 -0.11 0.73; Cl 0.39 -0.64 -2.18; Cl -1.16 -0.80 1.97; Cl -1.18 -3.41 -0.33; Si -2.21 -1.69 0.05; Cl -3.07 -0.86 -1.62; Cl -3.85 -2.22 1.14"}], "lowest_complexes_found": [{"what": "the reactants' complex", "enthalpy_over_the_free_reactants_at_298_K_kJ_mol": {"ωB97M-V": -32.8, "PW6B95-D3(BJ)": -41.4, "PBE0-D3(BJ)": -39.4, "r²SCAN-D4": -32.1, "range": "9.3 kJ/mol, 26% of their mean size", "signs": "agree"}, "entropy_at_298_K_J_mol_K": -180.8, "parting": ["Mo–Cl 2.30 Å, order 1.01"], "forming": ["Si–Cl 3.22 Å, order 0.00"], "other_bonds_between_the_two": ["Mo–Si 2.80 Å, order 0.36", "N–Si 2.63 Å, order 0.14"], "charge_on_the_first_reactants_atoms_e": 0.06, "spin_on_them": 0.43}]}], "rates": {"°C": [100, 200, 300, 400], "log10_rate_constant_cm3_per_molecule_and_s": {"ωB97M-V": [-16.4, -16.3, -16.2, -16.2], "PW6B95-D3(BJ)": [-15.4, -15.6, -15.6, -15.7], "PBE0-D3(BJ)": [-15.4, -15.6, -15.6, -15.7], "r²SCAN-D4": [-16.7, -16.6, -16.4, -16.3], "range": [1.3, 1.0, 0.8, 0.6]}, "ωB97M-V_log10_chance_per_collision": [-6.7, -6.7, -6.7, -6.7], "ωB97M-V_limited_at_300_°C_by": "a saddle", "ωB97M-V_tunnelling_factor_at_the_highest_saddle": [1.0, 1.0, 1.0, 1.0]}, "doubts": ["Some of these results are doubtful; see the notes after them."], "notes_on_the_results": {"doubts": ["Its highest saddle lies below the free reactants in electronic energy, where transition-state theory overstates the rate. No barrier was sought on the way into the complex before it."]}, "run_times": ["search over shapes, conformers and spins, with the learned potential OrbMol-v2, 2 runs (30 to 31 atoms): 95 to 149 s each on 16 vCPUs (AMD EPYC, Intel Xeon).", "ωB97X-D3(BJ) relaxations and vibrations, and single points in four functionals, in PySCF, 2 runs (30 to 31 atoms): 3,933 to 6,544 s each on 16 vCPUs (AMD EPYC, Intel Xeon).", "search over shapes, conformers and spins, with the learned potential OrbMol-v2, 2 runs (4 to 5 atoms): 10 to 13 s each on 4 vCPUs (AMD EPYC, Intel Xeon).", "ωB97X-D3(BJ) relaxations and vibrations, and single points in four functionals, in PySCF (4 atoms): 217 s on 4 vCPUs (AMD EPYC).", "ωB97X-D3(BJ) relaxations and vibrations, and single points in four functionals, in PySCF (5 atoms): 105 s on 8 vCPUs (AMD EPYC).", "search for a reaction's path, with the learned potential OrbMol-v2, 2 runs (35 atoms): 1,354 to 2,198 s each on 16 vCPUs (AMD EPYC, Intel Xeon).", "ωB97X-D3(BJ) saddle search and vibrations, and single points in four functionals, in PySCF (35 atoms): 38,630 s on 32 vCPUs (AMD EPYC).", "ωB97X-D3(BJ) relaxation of a complex, its vibrations, and single points in four functionals, in PySCF (35 atoms): 29,392 s on 32 vCPUs (AMD EPYC)."]}